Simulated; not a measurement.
{"property": "segregation of a dopant, solute or vacancy to a planar fault", "host": "GaN", "host_structure": "wurtzite", "fault": "prismatic stacking fault on (1 1 -2 0), with a shift of 1/2[1 -1 0 1]", "guest": "As on a site of Ga, neutral", "series": ["Guests on sites of Ga at the prismatic stacking fault on (1 1 -2 0), with a shift of 1/2[1 -1 0 1] in wurtzite GaN"], "definition": "A segregation energy is that of the cell with the guest at a site, less that with it at the reference, 12.0 Å from the fault's middle. A negative one means that the fault binds the guest. The record is for this charge alone, which needn't be the stable one.", "method": "r²SCAN, with plane waves and PAW, in a fixed periodic cell of 480 sites, in which the faults lie 24 Å apart and the guest 15.1 Å from its images. The learned potential PET-MAD, which knows no charge, relaxed 24 starts, with the guest or its neighbours pushed off each site. r²SCAN relaxed every atom, from each ideal site, and from six pushes of the guest or a neighbour, shaken and without symmetry. The plane waves faded out smoothly about a cutoff of 510 eV, with Gaussian smearing of 0.01 eV, and energies are taken to zero width. The k-mesh was 2×2×1, shifted off Γ. The DFT code's search for lower electronic states ran on each final structure, and included magnetic ones. HSE06 and PBEsol repeated the main sites as single points on r²SCAN's structures, at 480 and 480 eV. The structures were scaled by 1.000 for PBEsol, which brings the pure host to that functional's own volume. There is no spin–orbit coupling, and no vibration or temperature. Neighbours are listed out to 2.37 Å, or to 1.22 times the nearest one's distance if that is more. Each site was also relaxed with each of its four neighbours pushed away in turn.", "known_errors": "No segregation energy has been checked against a measurement. Wider or longer cells moved ten guests' energies by 0.003 eV (3%) on average, and at most by 0.019. A search with about three times the starts, and harder shakes, changed one of 32 cases drawn at random by over 0.01 eV: an interstitial H, by 0.08. None of those guests had a lone pair.", "doubts": ["Some of these results are doubtful; see the notes after them."], "segregation_energy_on_the_site_nearest_the_fault's_middle_eV": {"r2SCAN": -1.121, "HSE06": -1.083, "PBEsol": -1.126}, "sites": [{"height_ang": 0.92, "segregation_energy_eV": {"r2SCAN": -1.121, "HSE06": -1.083, "PBEsol": -1.126}, "r2SCAN": {"without_the_guest": {"neighbours_ang": "1 N at 1.914, 1 N at 1.942, 1 N at 1.960, 1 N at 2.017", "bader_charge_e": 1.65}, "neighbours_ang": "1 N at 1.964, 2 N at 2.056, 1 N at 2.185", "move_off_the_site_ang": 0.35, "bader_charge_e": 1.33, "gap_on_a_mesh_that_misses_the_band_edges_eV": 1.62}}, {"height_ang": 2.47, "r2SCAN": {"without_the_guest": {"neighbours_ang": "1 N at 1.902, 1 N at 1.936, 1 N at 1.945, 1 N at 1.954", "bader_charge_e": 1.68}, "neighbours_ang": "1 N at 1.891, 1 N at 1.952, 1 N at 1.971", "move_off_the_site_ang": 0.01, "bader_charge_e": 1.39, "gap_on_a_mesh_that_misses_the_band_edges_eV": 1.14}}, {"height_ang": 4.07, "r2SCAN": {"without_the_guest": {"neighbours_ang": "2 N at 1.945, 2 N at 1.950", "bader_charge_e": 1.67}, "neighbours_ang": "2 N at 1.957, 1 N at 1.963", "move_off_the_site_ang": 0.04, "bader_charge_e": 1.34, "gap_on_a_mesh_that_misses_the_band_edges_eV": 1.36}}, {"height_ang": 5.66, "segregation_energy_eV": {"r2SCAN": -0.003}, "r2SCAN": {"without_the_guest": {"neighbours_ang": "3 N at 1.945, 1 N at 1.954", "bader_charge_e": 1.67}, "neighbours_ang": "2 N at 1.933, 1 N at 1.937", "move_off_the_site_ang": 0.03, "bader_charge_e": 1.35, "gap_on_a_mesh_that_misses_the_band_edges_eV": 1.69}}, {"height_ang": -10.44, "segregation_energy_eV": {"r2SCAN": 0.0}, "r2SCAN": {"without_the_guest": {"neighbours_ang": "3 N at 1.946, 1 N at 1.953", "bader_charge_e": 1.67}, "neighbours_ang": "3 N at 1.935", "move_off_the_site_ang": 0.03, "bader_charge_e": 1.35, "gap_on_a_mesh_that_misses_the_band_edges_eV": 1.69}}, {"height_ang": 12.03, "role": "the reference", "stands_at_eV": 0.0, "r2SCAN": {"without_the_guest": {"neighbours_ang": "3 N at 1.946, 1 N at 1.953", "bader_charge_e": 1.67}, "neighbours_ang": "3 N at 1.935", "move_off_the_site_ang": 0.03, "bader_charge_e": 1.35, "gap_on_a_mesh_that_misses_the_band_edges_eV": 1.69}}], "relaxation_volume_at_the_reference_from_the_cell's_pressure_r2SCAN_ang3": 6.2, "clean_fault_r2SCAN": {"energy_mJ_per_m2": 1021, "expansion_along_the_normal_ang": 0.185, "volume_for_each_site_ang3": 11.47}, "perfect_crystal_r2SCAN": {"space_group": "P6_3mc (186)", "unstrained_cell_to_which_the_indices_refer": {"a_ang": 3.184, "b_ang": 3.184, "c_ang": 5.184, "alpha": 90.0, "beta": 90.0, "gamma": 120.0}, "bulk_modulus_at_fixed_shape_and_sites_GPa": 197, "unstrained_gap_eV": 2.37}, "structures_r2SCAN": {"about": "The atoms are those nearest the guest, in Å from it, with z along the fault's normal.", "cell_ang": [[10.369, -11.029, 0.0], [10.369, 11.029, 0.0], [-2.592, 0.0, 24.063]], "at_a_height_of_0.92_ang": ["As 0.000 0.000 0.000", "N -1.933 -0.317 0.132", "N 0.614 0.574 1.876", "N 0.566 -1.970 0.153", "N 0.688 -0.476 -2.019", "Ga -0.041 -2.205 -1.761", "Ga -0.019 2.403 1.722", "Ga 2.549 0.604 1.709", "Ga -2.612 -0.353 -1.751", "Ga 2.578 -0.366 -1.800", "Ga -2.606 0.590 1.702", "N 3.190 -0.232 0.099", "Ga 2.550 -2.111 0.142", "N 0.627 3.291 0.160", "Ga -0.047 -0.360 3.378", "Ga -0.024 0.573 -3.377", "Ga -2.618 -2.221 0.126", "Ga -0.042 -3.014 1.682", "N -1.979 -2.258 -1.721", "N -1.970 2.414 1.701"], "at_the_reference": ["As 0.000 0.000 0.000", "N 0.753 -1.782 0.000", "N 0.753 0.890 1.545", "N 0.753 0.890 -1.545", "N -2.737 0.001 0.000", "Ga 0.023 -2.745 -1.595", "Ga 0.023 2.752 -1.582", "Ga 0.023 -2.745 1.596", "Ga 0.023 2.752 1.582", "Ga 0.023 -0.008 -3.177", "Ga 0.023 -0.008 3.177", "Ga -2.677 -1.871 0.000", "Ga -2.677 0.936 -1.622", "Ga -2.677 0.936 1.623", "Ga 2.708 -1.835 0.000", "Ga 2.708 0.918 1.591", "Ga 2.708 0.918 -1.591", "N 3.321 0.001 0.000"]}, "notes_on_the_results": {"doubts": ["The guest or a neighbour lies off its site at the reference, and that form feels its images."]}, "run_times": ["r²SCAN relaxation of the perfect crystal, in the DFT code (4 atoms): 12 s on 8 vCPUs (AMD EPYC).", "a search of a boundary's structures on the learned potential PET-MAD (60 atoms): 46 s on 16 vCPUs (AMD EPYC).", "r²SCAN relaxation of a fault, with single points of it and of the perfect crystal, in the DFT code (60 atoms): 368 s on 16 vCPUs (AMD EPYC).", "a search of a guest's sites and forms on the learned potential PET-MAD (480 atoms): 188 s on 32 vCPUs (Intel Xeon).", "r²SCAN runs of the wide cell without a guest, in the DFT code, 2 runs (480 atoms): 11 to 30 s each on one H100.", "r²SCAN relaxation and single point of a guest at one site, in the DFT code, 66 runs (480 atoms): 56 to 114 s each on one H100.", "HSE06 single points on r²SCAN's structures, in the DFT code (480 atoms): 382 s on one H100.", "PBEsol search for the perfect crystal's volume, in the DFT code (4 atoms): 4 s on 8 vCPUs (AMD EPYC).", "PBEsol single points on r²SCAN's structures, in the DFT code, 3 runs (480 atoms): 26 to 27 s each on one H100."]}